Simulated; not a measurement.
{"material": "P4₂/mnm IrO₂(100) on Pm-3m Sr₃BiN(110)", "family": "metals on semiconductors and insulators", "design": {"substrate": "Sr3BiN", "film": "IrO2", "fit": 1}, "method": "One abrupt interface between two stoichiometric slabs in vacuum, at 0 K, with the film strained to the substrate. Indices are on the axes of each space group's standard setting. Each crystal was relaxed beforehand in r²SCAN+rVV10 in VASP. The learned potential PET-MAD ranked its faces and endings, and with D3 chose the arrangement, and but for magnetic metals and some other magnets set the film's thinning and inner displacements and each slab's far face, which DFT holds as they are. r²SCAN+rVV10 in our DFT code (PAW, 480 eV, dipole correction) relaxed up to 6 Å on each side of the interface, and the same atoms of each slab alone, for up to three pairs of endings. The values are those of the pair with the highest work of separation less the cost of its two cuts, which is the potential's less what the bare slabs gain in DFT. Band edges are those of the unstrained bulk crystals in HSE06, plus any spin–orbit shift, lined up by the atoms' potentials in each slab's middle, and followed to the interface along any field there. The spin–orbit shifts of Sr₃BiN are HSE06's own, on that build. They're how far the whole zone's edges move, against the mean potential, when the coupling is turned on.", "check_against_measurements": {"summary": "The barriers were compared with published measurements on 249 pairs, whatever face was measured and with a pair's two barriers related by its measured gap, and were 0.45 eV off for electrons and 0.53 for holes (root mean square), with the largest misses on wide gaps. Their differences between two substrates under one metal beat predicting none, though for electrons only narrowly without the gaps of over 5 eV, but those between two metals on one substrate didn't: they were 0.44 eV off against 0.38, though 70% of those measured at 0.2 eV or more had the right sign. The works were compared with those of 62 pairs, mostly from liquid drops on ceramics or glass and then raised by 28% (the median by which the solid metals' calculated surface energies exceed their liquids' measured surface tensions), and were 0.76 J/m² too high on average, most of all on nitrides, SiC and diamond, and their differences were worse than predicting none (1.04 against 0.54 J/m²). The dipole is unchecked. Where two metals' barriers were calculated to differ by 0.65 eV or more, the measured difference was typically a third of that, so a ranking of metals is the calculation's, and may not hold in real contacts. The 25 electron barriers that were calculated at 0.6 eV or less, with 1.5 eV or more for holes, were 0.5 eV too low on average. About a fifth of the library was added after this comparison: most of its magnets, ordered alloys and semimetals, every crystal of over 24 atoms, and those with Pr, Nd or a noble gas. Eleven electron barriers with those metals, seven of them Cr's, were then 0.77 eV off, or 0.43 without Cr on BN, which was 2.2 eV too low. Three more were stopped unfinished.", "properties": {"electron barrier": {"bar": "missed, with an error in a change of substrate of 0.63 eV, against a bar of 0.40 and 1.31 for predicting no change", "least_change_taken_as_resolved": "0.65 eV"}, "hole barrier": {"bar": "missed, with an error in a change of substrate of 0.80 eV, against a bar of 0.40 and 1.71 for predicting no change", "least_change_taken_as_resolved": "0.8 eV"}}, "failed": {"a barrier's change between two metals on one substrate": "an error of 0.44 eV, against a bar of 0.40 and 0.38 for predicting no change", "work of separation": "an error in a change of 1.04 J/m², against a bar of 0.45 and 0.54 for predicting no change"}}, "known_limit": "Against measurements of liquid metals on crystals with a gap, this method's works of separation did worse than predicting no change. They are those of ideal, clean faces, and can be many times the measured ones, above all on diamond, SiC and nitrides.", "warnings": ["Nothing tests how far the two crystals would react in time, or whether this interface could be grown. Other faces, endings or oxygen contents can give very different values."], "caution": "Some of these results are doubtful; see the notes after them.", "substrate": {"formula": "Sr3BiN", "space_group": "Pm-3m", "lattice_lengths_A": [5.209, 5.209, 5.209], "face": "(110)", "cells_in_the_ending": 1, "outer_planes_before_relaxing": "Sr, SrBiN at 1.8 Å (the cut goes through a plane of Sr₂, and leaves it partly filled, with Sr)", "on_the_relaxed_bare_face": "each element's outermost atom lies at a depth of 0.0 Å for Sr, 1.4 Å for N and 1.5 Å for Bi", "hse06_gap_eV": 0.58, "r2scan_rvv10_gap_without_spin_orbit_coupling_eV": 0.55, "spin_orbit_coupling_included": true, "bare_ionisation_energy_eV": 1.78, "bare_electron_affinity_eV": 1.21}, "film": {"formula": "IrO2", "space_group": "P4_2/mnm", "lattice_lengths_A": [4.47, 4.47, 3.159], "face": "(100)", "cells_in_the_ending": 1, "outer_planes_before_relaxing": "O, Ir at 0.9 Å, O at 1.7 Å, O at 2.2 Å", "on_the_relaxed_bare_face": "each element's outermost atom lies at a depth of 0.0 Å for O and 0.9 Å for Ir", "note": "The lattice lengths are the unstrained crystal's, and the bare levels the strained film's.", "bare_work_function_eV": 6.03}, "fit": "3 cells of IrO₂(100) on 1 of Sr₃BiN(110), with [01-1] along [001], in 38.4 Å² and 84 atoms; the film is strained by −4.8% and −4.9% in the plane and +6.2% along its normal", "values": {"electron_barrier_eV": null, "hole_barrier_eV": null, "work_of_separation_J_per_m2": 1.76, "shortest_distance_across_A": 2.38, "interface_dipole_eV": null}, "standard_errors": {"electron_barrier_eV": null, "hole_barrier_eV": null, "interface_dipole_eV": null}, "definitions": {"electron_barrier_eV": "The substrate's conduction edge less the Fermi level.", "hole_barrier_eV": "The Fermi level less the substrate's valence edge.", "work_of_separation_J_per_m2": "The energy to part the interface into two relaxed slabs, with the film still strained.", "shortest_distance_across_A": "The shortest distance between an atom of the substrate and one of the film.", "interface_dipole_eV": "How far joining raises the film's levels against the substrate's, from where a common vacuum level puts them.", "standard_errors": "Rough allowances for tied endings, a field in a slab, charge in r²SCAN's bands or a semimetal's gap on the k-mesh. They aren't statistical, and leave out the method's own error."}, "search": ["the learned potential PET-MAD, with D3's dispersion, relaxed 32 placings, and has a work of separation of 1.72 J/m² for this one", "Sr₃BiN ends, before relaxing and in one cell of its face, in Sr, SrBiN at 1.8 Å (the cut goes through a plane of Sr₂, and leaves it partly filled, with Sr)", "IrO₂ ends, before relaxing and in one cell of its face, in O, Ir at 0.9 Å, O at 1.7 Å, O at 2.2 Å"], "other_endings": [], "bonding": "shortest distance across 2.38 Å (O–Sr, the film's atom first); contacts within 1.17 times their covalent radii and 0.7 Å of both atoms' shortest: O–Sr 13.0 per nm² at 2.38–2.74 Å, Ir–Sr 2.6 per nm² at 3.05 Å", "structure": {"cell_A": [[5.209, 0.0, 0.0], [0.0, 7.367, 0.0], [0.0, 0.0, 50.4]], "symbols": "Sr Sr Bi N Sr Sr Sr Bi N Sr Sr Sr Bi N Sr Sr Sr Bi N Sr Sr Sr Bi N Sr Sr Sr Bi N Sr O Ir O O Ir O O Ir O O Ir O O Ir O O Ir O O Ir O O Ir O O Ir O O Ir O O Ir O O Ir O O Ir O O Ir O O Ir O O Ir O O Ir O O Ir O", "substrate_atoms": 30, "positions_from_the_learned_potential_A": [[2.6, 2.09, 6.78], [0.0, 7.15, 8.1], [0.0, 3.57, 8.31], [2.6, 0.22, 8.17], [2.61, 5.4, 9.84], [2.61, 1.71, 10.19], [0.0, 3.68, 11.87], [0.0, 0.0, 11.87], [2.6, 3.68, 11.87], [2.6, 1.84, 13.71], [2.6, 5.53, 13.71], [0.0, 0.0, 15.55], [0.0, 3.68, 15.55], [2.6, 0.0, 15.55], [2.6, 5.53, 17.39], [2.6, 1.84, 17.39], [0.0, 3.68, 19.23], [0.0, 0.0, 19.23], [2.6, 3.68, 19.23], [2.6, 1.84, 21.07], [2.6, 5.53, 21.07], [5.21, 0.04, 22.93], [0.0, 3.65, 22.78], [2.6, 7.36, 22.82], [2.61, 5.38, 24.67], [2.59, 1.74, 25.03], [5.19, 3.38, 27.29], [5.19, 7.18, 26.33], [2.65, 3.79, 26.46], [2.57, 5.67, 28.29], [0.31, 0.28, 43.62], [1.64, 6.75, 42.58], [1.57, 1.18, 41.73], [0.76, 6.14, 40.96], [4.28, 6.78, 40.19], [2.63, 0.09, 39.34], [0.03, 0.09, 38.62], [1.68, 6.78, 37.79], [1.58, 1.19, 36.96], [0.71, 6.1, 36.25], [4.28, 6.79, 35.41], [2.62, 0.09, 34.57], [0.01, 0.07, 33.82], [1.67, 6.76, 32.98], [1.59, 1.2, 32.19], [0.74, 6.03, 31.38], [4.26, 6.75, 30.61], [2.77, 0.3, 29.63], [2.04, 5.19, 43.62], [3.37, 4.29, 42.58], [3.31, 6.09, 41.73], [2.5, 3.68, 40.96], [0.8, 4.32, 40.19], [4.37, 5.0, 39.34], [1.76, 5.0, 38.62], [3.41, 4.33, 37.79], [3.31, 6.1, 36.96], [2.45, 3.65, 36.25], [0.81, 4.33, 35.42], [4.37, 5.01, 34.62], [1.77, 5.01, 33.87], [3.44, 4.35, 33.07], [3.39, 6.14, 32.25], [2.56, 3.71, 31.47], [0.84, 4.12, 30.66], [4.62, 5.02, 29.53], [3.78, 2.74, 43.62], [5.11, 1.84, 42.58], [5.04, 3.64, 41.73], [4.24, 1.22, 40.96], [2.54, 1.87, 40.19], [0.9, 2.55, 39.34], [3.5, 2.55, 38.62], [5.15, 1.87, 37.79], [5.05, 3.64, 36.96], [4.18, 1.19, 36.25], [2.54, 1.87, 35.41], [0.88, 2.53, 34.59], [3.5, 2.55, 33.88], [5.12, 1.86, 33.02], [5.11, 3.7, 32.31], [4.13, 1.21, 31.42], [2.45, 1.98, 30.6], [1.74, 3.23, 29.17]], "relaxed_positions_A": [[2.6, 2.09, 6.78], [0.0, 7.15, 8.1], [0.0, 3.57, 8.31], [2.6, 0.22, 8.17], [2.61, 5.4, 9.84], [2.61, 1.71, 10.19], [0.0, 3.68, 11.87], [0.0, 0.0, 11.87], [2.6, 3.68, 11.87], [2.6, 1.84, 13.71], [2.6, 5.53, 13.71], [0.0, 0.0, 15.55], [0.0, 3.68, 15.55], [2.6, 0.0, 15.55], [2.6, 5.53, 17.39], [2.6, 1.84, 17.39], [0.0, 3.68, 19.23], [0.0, 0.0, 19.23], [2.6, 3.68, 19.23], [2.6, 1.84, 21.07], [2.6, 5.53, 21.07], [5.2, 0.04, 22.93], [-0.0, 3.67, 22.8], [2.59, 7.37, 22.85], [2.61, 5.43, 24.7], [2.58, 1.78, 25.0], [5.17, 3.42, 27.35], [5.18, 7.26, 26.38], [2.63, 3.82, 26.45], [2.53, 5.71, 28.27], [0.33, 0.3, 43.57], [1.66, 6.77, 42.53], [1.6, 1.2, 41.68], [0.79, 6.16, 40.91], [4.3, 6.8, 40.14], [2.66, 0.11, 39.29], [0.05, 0.12, 38.57], [1.7, 6.8, 37.74], [1.6, 1.21, 36.91], [0.73, 6.13, 36.2], [4.3, 6.81, 35.35], [2.65, 0.12, 34.5], [0.05, 0.11, 33.78], [1.68, 6.78, 32.92], [1.64, 1.21, 32.14], [0.73, 6.05, 31.34], [4.27, 6.77, 30.53], [2.8, 0.31, 29.58], [2.07, 5.22, 43.57], [3.4, 4.32, 42.53], [3.33, 6.12, 41.68], [2.52, 3.7, 40.91], [0.83, 4.35, 40.14], [4.39, 5.03, 39.29], [1.79, 5.03, 38.57], [3.44, 4.35, 37.74], [3.34, 6.12, 36.91], [2.47, 3.67, 36.2], [0.83, 4.35, 35.36], [4.41, 5.04, 34.54], [1.8, 5.04, 33.82], [3.46, 4.37, 33.0], [3.41, 6.17, 32.19], [2.56, 3.72, 31.45], [0.91, 4.19, 30.58], [4.6, 5.03, 29.5], [3.8, 2.76, 43.57], [5.13, 1.86, 42.53], [5.07, 3.66, 41.68], [4.26, 1.25, 40.91], [2.56, 1.89, 40.14], [0.92, 2.57, 39.29], [3.52, 2.57, 38.57], [5.17, 1.89, 37.74], [5.07, 3.67, 36.91], [4.21, 1.21, 36.2], [2.56, 1.89, 35.35], [0.93, 2.57, 34.51], [3.55, 2.59, 33.83], [5.16, 1.89, 32.94], [5.11, 3.72, 32.21], [4.17, 1.21, 31.36], [2.52, 2.01, 30.55], [1.79, 3.23, 29.12]], "largest_force_eV_per_A": 0.02}, "notes_on_the_results": {"warnings": ["Sr₃BiN's bare levels, and so the dipole, are those of its partly filled plane, and may be far from a real surface's. So may the line-up, where the crystals hardly bond.", "The Fermi level has reached r²SCAN's own valence band, whose carriers hold it back, so the barriers are less sure. The edges are read just behind the relaxed atoms.", "The joined cell has rearranged, moving an atom of O in IrO₂ by 1.3 Å, and another search could end elsewhere.", "In the joined cell, through much of the slab of IrO₂, some distances between neighbours have changed by about 0.3 Å beyond any strain, so it may no longer have the structure that is named.", "The comparison with measurements had no search of the whole zone, and took every spin–orbit shift from r²SCAN, so it doesn't test how the edges of Sr₃BiN are found here."], "why_null": "Values of electron_barrier_eV, hole_barrier_eV and interface_dipole_eV that aren't known to be sound are left out."}, "run_times": ["structure search with the learned potential PET-MAD and D3 (84 atoms): 184 s on 16 vCPUs (AMD EPYC).", "r²SCAN+rVV10 potentials and edges of a bulk crystal in our DFT code (5 atoms): 5 s on 16 vCPUs (AMD EPYC).", "HSE06 band edges of a bulk crystal in our DFT code (5 atoms): 6 s on 16 vCPUs (AMD EPYC).", "r²SCAN+rVV10 relaxation of a slab in our DFT code, 3 runs (30 to 84 atoms): 55 to 579 s each on 16 vCPUs (Intel Xeon).", "r²SCAN+rVV10 single point of a slab in our DFT code, 3 runs (30 to 84 atoms): 34 to 134 s each on 16 vCPUs (AMD EPYC, Intel Xeon).", "HSE06 band edges of Sr₃BiN, at listed points and over the zone, in our DFT code (5 atoms): 8 s on 16 vCPUs (AMD EPYC).", "HSE06 band edges of Sr₃BiN over the zone, without and with spin–orbit coupling, each started from r²SCAN, in our DFT code (5 atoms): 65 s on 16 vCPUs (Intel Xeon)."]}